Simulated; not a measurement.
{"formula": "Zr8RhPd3", "space_group": "P4/mmm", "property": "orbital make-up of the electronic states", "method": {"name": "r²SCAN, with Löwdin's projections of the states", "program": "our DFT code", "known_error": "In our tests on 61 crystals, our DFT code and VASP agreed within 0.05 eV on a centre and 1 point on a share nine times in ten, but another choice of orbitals often changes a share by 10 to 60% of itself, and typically moves a centre by 0.1 eV, or by 0.3 for an early metal's d and 0.7 for a metal's p."}, "notes": ["Our DFT code projects the states on free atoms' orbitals, made orthogonal by Löwdin's method, and our own script averages over energy, so counts and shares are approximate.", "A shell's centre is the mean energy of the middle 80% of its filled states, over all its element's atoms, and its marks are the means around their 10% and 90% points. Its count includes its share of the bonds, so a formally empty shell has one too.", "Energies are from the Fermi level, and states are counted down to −12 eV, or −17 for Zr 4d. A shell may have gaps between its marks, so its centre is a mean and needn't be a level. Weight in a distant band can pull a mark far out, and the centre too.", "Densities of states are of both spins, and are converged to about 5%, except beside narrow peaks and in dips. Those at the Fermi level are averaged over about 0.1 eV, so beside a steep edge they take in its tail.", "The rest of the states lies in shells that aren't named, such as most elements' outer s, or in no orbital, as between the atoms. Most metals' empty p shells aren't projected on, so their neighbours' counts and shares take in part of that weight."], "structure": {"cell": {"a": 3.322, "c": 21.574}, "sites": [["Zr", "2g", 0, 0, 0.1693], ["Zr", "2g", 0, 0, 0.327], ["Zr", "2h", 0.5, 0.5, 0.0752], ["Zr", "2h", 0.5, 0.5, 0.4212], ["Rh", "1a", 0, 0, 0], ["Pd", "1b", 0, 0, 0.5], ["Pd", "2h", 0.5, 0.5, 0.2483]], "relaxed_in": "r²SCAN", "starting_structure": "a guess, made by putting other elements into another crystal's structure, and relaxing or resizing it with learned potentials"}, "values": {"filled_shells": {"Zr 4d": {"electrons_per_atom": 3.0, "centre_eV": -1.74, "lower_mark_eV": -4.1, "upper_mark_eV": -0.4}, "Rh 4d": {"electrons_per_atom": 8.3, "centre_eV": -2.96, "lower_mark_eV": -3.9, "upper_mark_eV": -1.3}, "Pd 4d": {"electrons_per_atom": 9.2, "centre_eV": -3.82, "lower_mark_eV": -4.5, "upper_mark_eV": -2.4}}, "states_at_the_fermi_level_per_eV_per_atom": 0.71, "mean_states_per_eV_per_atom_in_ranges_from_the_fermi_level": {"−1.5 to 0 eV": 1.03, "−0.3 to 0 eV": 0.78, "0 to 0.3 eV": 0.68, "0 to 1.5 eV": 0.97}, "shares_at_the_fermi_level_percent": {"Zr 4d": 66, "Pd 4d": 9, "Rh 4d": 8, "the rest": 17}, "states_at_the_fermi_level_per_eV_per_atom_of_its_element": {"Zr 4d": 0.7, "Rh 4d": 0.65, "Pd 4d": 0.26}}, "ground_state": {"method": "r²SCAN", "program": "our DFT code", "energy_above_hull_meV_per_atom": 3, "magnetic_order": "none"}, "notes_on_the_results": {"notes": ["Within 1.5 eV of the Fermi level the density of states, per eV and atom and averaged over about 0.1 eV, is highest (1.90) at −0.85 eV. It stays above half of that from −1.08 to −0.63 eV. Within 1.5 eV of the Fermi level it is lowest (0.45) at +0.50 eV."]}, "run_times": {"this_property": ["Our DFT code, r²SCAN single point with density of states (12 atoms, 363 k-points, 1,200-point k-mesh for the density of states): 24 s on 16 vCPUs (AMD EPYC)."]}}